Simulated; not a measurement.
{"formula": "La3ScS6", "space_group": "P2_1/m", "property": "Bader charges", "method": {"name": "r²SCAN+rVV10, with Bader's analysis of the density", "program": "our DFT code", "known_error": "In our tests on over 100 crystals, our DFT code's and VASP's mean charges of an element differed by 0.01 e in the median, and by about 0.3 e at most, in perchlorates, where our DFT code's match a calculation with all the electrons."}, "notes": ["Sites are numbered by element in the order of the structure's list, and are given only where an element's atoms differ by 0.05 e or more.", "A Bader charge is not an oxidation state: in a salt it's usually smaller, and in an alloy it also counts how the atoms share the space.", "Our own script averages the atoms' charges, and gives any maximum of the density on a bond between two like atoms of a non-metal or metalloid to those atoms.", "The remaining notes are on the crystal's structure and ground state.", "The gap in r²SCAN+rVV10 is typically 20 to 30% too narrow, by our tests."], "caution": "The crystal's structure or ground state is in some doubt; see the notes after the results.", "structure": {"cell": {"a": 10.96, "b": 4.061, "c": 11.634, "beta": 107.09}, "sites": [["La", "2e", 0.033, 0.25, 0.167], ["La", "2e", 0.4398, 0.25, 0.2925], ["La", "2e", 0.8076, 0.25, 0.4833], ["Sc", "2e", 0.3506, 0.25, 0.9205], ["S", "2e", 0.026, 0.25, 0.3974], ["S", "2e", 0.1322, 0.25, 0.9625], ["S", "2e", 0.3957, 0.25, 0.5518], ["S", "2e", 0.5782, 0.25, 0.9121], ["S", "2e", 0.6946, 0.25, 0.2208], ["S", "2e", 0.7673, 0.25, 0.7278]], "relaxed_in": "r²SCAN+rVV10", "starting_structure": "a guess, made by putting other elements into another crystal's structure, and relaxing or resizing it with learned potentials"}, "values": {"mean_charges_e": {"La": 1.92, "Sc": 1.9, "S": -1.28}, "charges_of_unlike_sites_e": {"S1": -1.23, "S2": -1.29, "S3": -1.28, "S4": -1.3, "S5": -1.27, "S6": -1.29}, "mean_basin_volumes_Å3": {"La": 20.8, "Sc": 10.5, "S": 29.1}}, "ground_state": {"method": "r²SCAN+rVV10", "program": "our DFT code", "energy_above_hull_meV_per_atom": 57, "magnetic_order": "none"}, "notes_on_the_results": {"notes": ["The remaining notes are on the crystal's structure and ground state.", "The crystal lies 57 meV per atom above another structure of this formula, one built by analogy with a form of Gd₃ScS₆, in space group Pnnm."]}, "run_times": {"this_property": ["Our DFT code, r²SCAN+rVV10 single point with Bader charges (20 atoms, 84 k-points): 18 s on 16 vCPUs (AMD EPYC)."]}}